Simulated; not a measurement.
{"formula": "MgP4", "space_group": "P4_12_12", "property": "orbital make-up of the electronic states", "method": {"name": "r²SCAN, with Löwdin's projections of the states", "program": "our DFT code", "known_error": "In our tests on 61 crystals, our DFT code and VASP agreed within 0.05 eV on a centre and 1 point on a share nine times in ten, but another choice of orbitals often changes a share by 10 to 60% of itself, and typically moves a centre by 0.1 eV, or by 0.3 for an early metal's d and 0.7 for a metal's p."}, "notes": ["Our DFT code projects the states on free atoms' orbitals, made orthogonal by Löwdin's method, and our own script averages over energy, so counts and shares are approximate.", "A shell's centre is the mean energy of the middle 80% of its filled states, over all its element's atoms, and its marks are the means around their 10% and 90% points. Its count includes its share of the bonds, so a formally empty shell has one too.", "Energies are from the valence-band top, and states are counted down to −17 eV. A shell may have gaps between its marks, so its centre is a mean and needn't be a level. Weight in a distant band can pull a mark far out, and the centre too.", "The shares of the highest filled and the lowest empty state are means over any states that are degenerate with them. Those within 0.3 eV can differ, since a flatter band nearby can outweigh that state.", "The rest of the states lies in shells that aren't named, such as most elements' outer s, or in no orbital, as between the atoms. Most metals' empty p shells aren't projected on, so their neighbours' counts and shares take in part of that weight.", "The remaining notes are on the crystal's structure and ground state.", "The gap in r²SCAN is typically 20 to 30% too narrow, by our tests."], "values": {"filled_shells": {"P 3p": {"electrons_per_atom": 3.6, "centre_eV": -3.4, "lower_mark_eV": -8.9, "upper_mark_eV": -0.6}}, "shares_within_0.3_eV_of_the_valence_band_top_percent": {"P 3p": 90, "the rest": 10}, "shares_within_0.3_eV_of_the_conduction_band_bottom_percent": {"P 3p": 69, "the rest": 31}, "shares_of_the_highest_filled_state_percent": {"P 3p": 93, "the rest": 7}, "shares_of_the_lowest_empty_state_percent": {"P 3p": 68, "the rest": 32}}, "structure": {"cell": {"a": 5.135, "c": 14.955}, "sites": [["Mg", "4a", 0.2019, 0.2019, 0], ["P", "8b", -0.0006, 0.0978, 0.6248], ["P", "8b", 0.0843, 0.6836, 0.8003]], "relaxed_in": "r²SCAN", "starting_structure": "a guess, made by putting other elements into another crystal's structure, and relaxing or resizing it with learned potentials"}, "ground_state": {"method": "r²SCAN", "program": "our DFT code", "energy_above_hull_meV_per_atom": 0, "magnetic_order": "none"}, "run_times": {"this_property": ["Our DFT code, r²SCAN single point with density of states (20 atoms, 75 k-points, 484-point k-mesh for the density of states): 25 s on 16 vCPUs (AMD EPYC)."]}}